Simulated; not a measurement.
{"series": "Adsorption of compounds of Zr on bare α-quartz SiO₂(0001), closed by siloxane bridges", "what_changes": "the ligands", "about": "These values are gathered from the members' own records, and the series may have further members that aren't given here. A pair of members is compared in the methods that have both. The methods disagree on it if two put it in opposite orders, each by more than any stated margin, and it's otherwise too close to tell if one is within that margin. Signs are counted likewise. A percentage is null where the mean size is within the margin. Agreement between methods doesn't show that they're right.", "quantities": [{"quantity": "adsorption energy, in eV", "methods_and_checks": ["Plane-wave PAW DFT, with one adsorbate in a periodic slab's cell. A learned potential proposed the poses, r²SCAN+rVV10 relaxed the best, and the other functionals took its lowest structure, which they relaxed again on metals and left as it was elsewhere, so another form may be lower in them. Each value is for the lowest structure found in which the adsorbate stays whole, counted from the clean slab and the free adsorbate, and is negative for binding. A member that reacted in every start, or in effect in its lowest structure, is missing. Reactions weren't searched for and no barrier was calculated, so a member with no remark on a lower product may be only metastable too. Members can also differ in their cell, as each one's coverage shows, and unlike surfaces in their slab's thickness and in how fully they're ended."], "members": [{"member": "ZrCl4", "note": "0.7 per nm²; no bond to the surface; its class is unchecked against measurements", "r²SCAN+rVV10": -0.4, "rev-vdW-DF2": -0.34, "RPBE-D3": -0.43, "HSE06-D3": -0.57, "ωB97M-V": -0.45}, {"member": "Zr(NMe2)4", "note": "0.7 per nm²; no bond to the surface; its class is unchecked against measurements", "r²SCAN+rVV10": -0.63, "rev-vdW-DF2": -0.55, "RPBE-D3": -0.67, "HSE06-D3": -0.8, "ωB97M-V": -0.72}, {"member": "ZrCp(NMe2)3", "note": "0.7 per nm²; no bond to the surface; its class is unchecked against measurements", "r²SCAN+rVV10": -0.65, "rev-vdW-DF2": -0.57, "RPBE-D3": -0.7, "HSE06-D3": -0.82, "ωB97M-V": -0.76}, {"member": "Zr(NEtMe)4", "note": "0.7 per nm²; no bond to the surface; its class is unchecked against measurements. ", "r²SCAN+rVV10": -0.76, "rev-vdW-DF2": -0.7, "RPBE-D3": -0.84, "HSE06-D3": -0.99, "ωB97M-V": -0.88}], "agreement": {"margin": 0.05, "all methods": {"on_each_member's_sign": {"agree": 4, "disagree": 0}, "on_each_pair's_order": {"agree": 5, "disagree": 0, "too_close_to_tell": 1}}, "rev-vdW-DF2 against r²SCAN+rVV10": {"on_each_member's_sign": {"agree": 4, "disagree": 0}, "on_each_pair's_order": {"agree": 5, "disagree": 0, "too_close_to_tell": 1}, "mean_difference": 0.07, "mean_absolute_difference_as_percent_of_the_mean_size": 11.5, "mean_absolute_difference_in_changes_between_members_as_percent_of_their_mean_size": 7.3}, "RPBE-D3 against r²SCAN+rVV10": {"on_each_member's_sign": {"agree": 4, "disagree": 0}, "on_each_pair's_order": {"agree": 5, "disagree": 0, "too_close_to_tell": 1}, "mean_difference": -0.05, "mean_absolute_difference_as_percent_of_the_mean_size": 8.2, "mean_absolute_difference_in_changes_between_members_as_percent_of_their_mean_size": 14.5}, "HSE06-D3 against r²SCAN+rVV10": {"on_each_member's_sign": {"agree": 4, "disagree": 0}, "on_each_pair's_order": {"agree": 5, "disagree": 0, "too_close_to_tell": 1}, "mean_difference": -0.185, "mean_absolute_difference_as_percent_of_the_mean_size": 30.3, "mean_absolute_difference_in_changes_between_members_as_percent_of_their_mean_size": 16.4}, "ωB97M-V against r²SCAN+rVV10": {"on_each_member's_sign": {"agree": 4, "disagree": 0}, "on_each_pair's_order": {"agree": 5, "disagree": 0, "too_close_to_tell": 1}, "mean_difference": -0.0925, "mean_absolute_difference_as_percent_of_the_mean_size": 15.2, "mean_absolute_difference_in_changes_between_members_as_percent_of_their_mean_size": 20.9}}}]}